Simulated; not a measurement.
{"reaction": "SiCl4 + AlH3 → SiHCl3 + AlH2Cl", "what": "Exchange of ligands in the gas: Cl on Si changes places with H on the Al of AlH3.", "about": "One reaction of two uncharged molecules in the gas. The first is a precursor for atomic layer or chemical vapour deposition, a fragment of one or the product of its earlier exchanges, and the other a co-reactant, etchant, by-product or radical that it may meet. Such reactions run where doses overlap, and are only analogues of those on a surface. The reaction was listed by rule, so the same pair may react faster in another way, and its molecules may never have been made. Each is taken as a monomer, though some, such as BH3 and many of Al's, dimerise. Formulas show which atoms are joined, and no multiple bonds.", "method": {"program": "PySCF 2.15.1, in Gaussian basis sets with density fitting. Elements beyond Kr have scalar-relativistic core potentials, and lighter ones no relativity.", "search": "The learned potential OrbMol-v2 searched each molecule's shapes, conformers and spins. It sought the path from random guesses with the bonds half made, and by drawing the free molecules together, and followed each saddle down on both sides. Isomers of one complex are taken to interconvert freely.", "structures": "The lowest few forms of each molecule and the lowest path's saddles were relaxed in ωB97X-D3(BJ), in def2-TZVP with def2-SVP on C and H. So were that path's intermediates, and the reactants' complex and the deepest one where the potential binds them by over 34 kJ/mol, in one whole spin. That functional also gave the harmonic vibrations (by finite differences), the dipoles, the Mayer bond orders and the Hirshfeld charges, whose free atoms are spherical, spin-restricted Hartree–Fock ones.", "energies": "Single points on those structures in def2-TZVPD, with no counterpoise correction. ωB97M-V is the main method, and each molecule has the spin that is lowest in it. Open shells are unrestricted, and so is a singlet saddle, pair's complex or molecule with a partly filled d shell, where ωB97X-D3(BJ) finds that lower. Those states were tested for stability only in that functional, from which the others start. The d⁰ molecules of Cr, Ru and Os were tested too, unless a doubt says otherwise, but are taken as open shells only where all four functionals prefer that by 8 kJ/mol or more, since exact exchange favours it. Other singlet molecules are restricted and untested. r²SCAN has no exact exchange, and usually puts barriers too low. Spin–orbit coupling is left out, but for the levels of free O, OH and halogen atoms, which are from separate first-order PBE0 runs in our DFT code.", "CCSD(T)": "On restricted Hartree–Fock orbitals with a frozen core, in def2-TZVPP, plus MP2's change on going to def2-QZVPP. It isn't extrapolated to a complete basis. Transition metals' outer s and p shells, and the d shells of Ga to Br and In to I, are correlated in these valence bases with no counterpoise correction, which overbinds their saddles and complexes (by up to 26 kJ/mol, or 39%, in a few tests in MP2).", "thermal_terms": "Ideal gases at 1 bar, of rigid rotors with unscaled harmonic vibrations, each in one conformer. The entropy of modes under about 100 cm⁻¹ is damped by Grimme's formula. All the methods share these terms.", "rates": "Transition-state theory from the free reactants over each saddle, with Eckart's tunnelling. That is in series with their meeting, as hard spheres 5 Å across, and with the products' parting, by detailed balance with such a meeting (or for a single product, with its falling apart at kT/h). They're forward rates, in the limit of high pressure, with any complex in a steady state. An error of 10 kJ/mol changes one eightfold at 300 °C. The shared entropies' error can be tenfold too, and isn't in the spread."}, "known_errors": ["Against measurements on small molecules, ωB97M-V missed three of our five marks. Its reaction enthalpies are off by 7 kJ/mol on average (8%) in 27 cases with no transition metal, which passed, and by 20 (24%) in 14 with one, which missed. Its 16 rates of abstraction are off threefold on average, which passed. Its 12 other rates are off twentyfold, and their changes between like cases by 106%, which missed. The worst are its only two of transition metals: Ti(NMe2)4 with NH3 is ten million times too slow, for no known reason, and Fe(CO)4 with H2, which changes spin, 20,000 times too fast. Its 20 activation energies are off by 7 kJ/mol (42%), which missed. In that order CCSD(T), which lacks that Ti case, is off by 6%, 16%, elevenfold, eightfold and 21%. Four more cases have no calculated rate. Nearly all the rates are of silanes and germanes, and none is of Mo, W, Ru, Rh or Ir, nor of an exchange between centres, a silylation, an addition to an oxo or a transfer of O.", "In 47 random cases with a rate, most of them small, a separate search from other random starts gave one over ten times higher in 1 (2%), by 300,000 times, and over ten times lower in 2.", "DFT refines only the potential's lowest saddle for a stage, unless that fails. "], "molecules": {"SiCl4": {"spin": "singlet", "reacting_bonds": ["Si–Cl 2.02 Å, order 1.25"], "charges_e": ["Si +0.34"], "dipole_D": 0.01, "symmetry_number": 12}, "AlH3": {"spin": "singlet", "reacting_bonds": ["Al–H 1.59 Å, order 0.95"], "charges_e": ["Al +0.49"], "dipole_D": 0.0, "symmetry_number": 6}, "SiHCl3": {"spin": "singlet", "reacting_bonds": ["Si–H 1.47 Å, order 0.94"], "charges_e": ["Si +0.35"], "dipole_D": 0.83, "symmetry_number": 3}, "AlH2Cl": {"spin": "singlet", "reacting_bonds": ["Al–Cl 2.10 Å, order 1.18"], "charges_e": ["Al +0.52"], "dipole_D": 1.3, "symmetry_number": 2}}, "reaction_enthalpy_at_298_K_kJ_mol": {"ωB97M-V": -75.0, "PW6B95-D3(BJ)": -77.0, "PBE0-D3(BJ)": -75.7, "r²SCAN-D4": -78.1, "CCSD(T)": -79.2, "range": "4.2 kJ/mol, 5% of their mean size", "signs": "agree"}, "of_which_zero_point_kJ_mol": 7.7, "reaction_entropy_at_298_K_J_mol_K": 28.7, "ωB97M-V_reaction_free_energy_at_1_bar_kJ_mol": {"100 °C": -85.7, "200 °C": -88.5, "300 °C": -91.3, "400 °C": -94.0}, "paths": [{"whole_spin": "singlet", "tries": 192, "path": "The lowest found. A lower one may exist.", "stages": [{"saddle_between": "the reactants' complex and an intermediate with both the old and the new bonds, by descents in DFT", "imaginary_mode_cm-1": "209i", "enthalpy_over_the_free_reactants_at_298_K_kJ_mol": {"ωB97M-V": 4.4, "PW6B95-D3(BJ)": -3.5, "PBE0-D3(BJ)": -5.3, "r²SCAN-D4": -1.8, "CCSD(T)": 9.4, "range": "14.7 kJ/mol, of values near zero", "signs": "differ"}, "of_which_zero_point_kJ_mol": 9.1, "entropy_at_298_K_J_mol_K": -138.3, "parting": ["Si–Cl 2.11 Å, order 0.95", "Al–H 1.61 Å, order 0.70"], "forming": ["Si–H 2.10 Å, order 0.23", "Al–Cl 2.42 Å, order 0.42"], "other_bonds_between_the_two": ["Si–Al 3.09 Å, order 0.12"], "charge_on_the_first_reactants_atoms_e": 0.12, "structure_Å": "Cl 0.00 0.00 0.00; Si 1.61 0.72 -1.04; Cl 2.76 -0.92 -1.27; Cl 2.30 2.08 0.43; Cl 0.75 1.58 -2.65; Al 4.05 2.62 -1.15; H 3.28 1.51 -2.03; H 5.36 2.13 -0.43; H 3.74 4.12 -1.54"}, {"saddle_between": "an intermediate with both the old and the new bonds and the products' complex, by descents in DFT", "imaginary_mode_cm-1": "96i", "enthalpy_over_the_free_reactants_at_298_K_kJ_mol": {"ωB97M-V": 9.5, "PW6B95-D3(BJ)": -2.6, "PBE0-D3(BJ)": -4.6, "r²SCAN-D4": -3.6, "CCSD(T)": 11.6, "range": "16.2 kJ/mol, of values near zero", "signs": "differ"}, "of_which_zero_point_kJ_mol": 13.0, "entropy_at_298_K_J_mol_K": -137.2, "parting": ["Si–Cl 2.36 Å, order 0.62", "Al–H 1.72 Å, order 0.36"], "forming": ["Si–H 1.59 Å, order 0.57", "Al–Cl 2.24 Å, order 0.71"], "other_bonds_between_the_two": ["Si–Al 2.88 Å, order 0.18"], "charge_on_the_first_reactants_atoms_e": -0.03, "structure_Å": "Cl 0.00 0.00 0.00; Si 1.73 1.06 -0.35; Cl 3.04 -0.53 -0.26; Cl 3.32 2.26 0.92; Cl 1.94 1.77 -2.24; Al 1.56 3.63 0.93; H 0.87 3.66 2.34; H 1.70 4.79 -0.12; H 0.85 2.30 0.11"}], "lowest_complexes_found": [{"what": "an intermediate with both the old and the new bonds", "enthalpy_over_the_free_reactants_at_298_K_kJ_mol": {"ωB97M-V": 7.4, "PW6B95-D3(BJ)": -4.3, "PBE0-D3(BJ)": -7.0, "r²SCAN-D4": -4.8, "range": "14.4 kJ/mol, of values near zero", "signs": "differ"}, "entropy_at_298_K_J_mol_K": -131.6, "parting": ["Si–Cl 2.20 Å, order 0.80", "Al–H 1.67 Å, order 0.46"], "forming": ["Si–H 1.68 Å, order 0.47", "Al–Cl 2.31 Å, order 0.59"], "other_bonds_between_the_two": ["Si–Al 2.87 Å, order 0.17"], "charge_on_the_first_reactants_atoms_e": 0.0}]}], "rates": {"°C": [100, 200, 300, 400], "log10_rate_constant_cm3_per_molecule_and_s": {"ωB97M-V": [-15.0, -14.6, -14.4, -14.2], "PW6B95-D3(BJ)": [-13.6, -13.5, -13.4, -13.4], "PBE0-D3(BJ)": [-13.3, -13.3, -13.3, -13.2], "r²SCAN-D4": [-13.6, -13.5, -13.5, -13.4], "CCSD(T)": [-15.4, -15.0, -14.7, -14.4], "range": [2.1, 1.7, 1.4, 1.2]}, "ωB97M-V_log10_chance_per_collision": [-5.7, -5.3, -5.1, -4.9], "ωB97M-V_limited_at_300_°C_by": "a saddle", "ωB97M-V_tunnelling_factor_at_the_highest_saddle": [1.0, 1.0, 1.0, 1.0]}, "run_times": ["search over shapes, conformers and spins, with the learned potential OrbMol-v2, 4 runs (4 to 5 atoms): 10 to 15 s each on 4 vCPUs (AMD EPYC, Intel Xeon).", "ωB97X-D3(BJ) relaxations and vibrations, and single points in four functionals, in PySCF, 2 runs (5 atoms): 83 to 105 s each on 8 vCPUs (AMD EPYC, Intel Xeon).", "ωB97X-D3(BJ) relaxations and vibrations, and single points in four functionals, in PySCF, 2 runs (4 atoms): 15 to 25 s each on 4 vCPUs (AMD EPYC).", "search for a reaction's path, with the learned potential OrbMol-v2, 2 runs (9 atoms): 178 to 318 s each on 16 vCPUs (AMD EPYC).", "ωB97X-D3(BJ) saddle search and vibrations, and single points in four functionals, in PySCF, 2 runs (9 atoms): 671 to 1,215 s each on 8 vCPUs (AMD EPYC).", "ωB97X-D3(BJ) relaxation of a complex, its vibrations, and single points in four functionals, in PySCF (9 atoms): 435 s on 8 vCPUs (AMD EPYC).", "CCSD(T) in a triple-zeta basis, and MP2 in that and a quadruple-zeta one, in PySCF, 2 runs (9 atoms): 534 to 607 s each on 16 vCPUs (AMD EPYC).", "CCSD(T) in a triple-zeta basis, and MP2 in that and a quadruple-zeta one, in PySCF (5 atoms): 164 s on 8 vCPUs (AMD EPYC).", "CCSD(T) in a triple-zeta basis, and MP2 in that and a quadruple-zeta one, in PySCF, 3 runs (4 to 5 atoms): 7 to 143 s each on 4 vCPUs (AMD EPYC)."]}